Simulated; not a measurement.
{"material": "Cmcm TiSi₂(010) on F-43m BP(110)", "family": "metals on semiconductors and insulators", "design": {"substrate": "BP", "film": "TiSi2 Cmcm", "fit": 1}, "method": "One abrupt interface between two stoichiometric slabs in vacuum, at 0 K, with the film strained to the substrate. Indices are on the axes of each space group's standard setting. Each crystal was relaxed beforehand in r²SCAN+rVV10 in VASP. The learned potential PET-MAD ranked its faces and endings, and with D3 chose the arrangement, and but for magnetic metals and some other magnets set the film's thinning and inner displacements and each slab's far face, which DFT holds as they are. r²SCAN+rVV10 in our DFT code (PAW, 480 eV, dipole correction) relaxed up to 6 Å on each side of the interface, and the same atoms of each slab alone, for up to three pairs of endings. The values are those of the pair with the highest work of separation less the cost of its two cuts, which is the potential's less what the bare slabs gain in DFT. Band edges are those of the unstrained bulk crystals in HSE06, plus any spin–orbit shift from r²SCAN in VASP, lined up by the atoms' potentials in each slab's middle, and followed to the interface along any field there.", "check_against_measurements": {"summary": "The barriers were compared with published measurements on 249 pairs, whatever face was measured and with a pair's two barriers related by its measured gap, and were 0.45 eV off for electrons and 0.53 for holes (root mean square), with the largest misses on wide gaps. Their differences between two substrates under one metal beat predicting none, though for electrons only narrowly without the gaps of over 5 eV, but those between two metals on one substrate didn't: they were 0.44 eV off against 0.38, though 70% of those measured at 0.2 eV or more had the right sign. The works were compared with those of 62 pairs, mostly from liquid drops on ceramics or glass and then raised by 28% (the median by which the solid metals' calculated surface energies exceed their liquids' measured surface tensions), and were 0.76 J/m² too high on average, most of all on nitrides, SiC and diamond, and their differences were worse than predicting none (1.04 against 0.54 J/m²). The dipole is unchecked. Where two metals' barriers were calculated to differ by 0.65 eV or more, the measured difference was typically a third of that, so a ranking of metals is the calculation's, and may not hold in real contacts. The 25 electron barriers that were calculated at 0.6 eV or less, with 1.5 eV or more for holes, were 0.5 eV too low on average. About a fifth of the library was added after this comparison: most of its magnets, ordered alloys and semimetals, every crystal of over 24 atoms, and those with Pr, Nd or a noble gas. Eleven electron barriers with those metals, seven of them Cr's, were then 0.77 eV off, or 0.43 without Cr on BN, which was 2.2 eV too low. Three more were stopped unfinished.", "properties": {"electron barrier": {"bar": "missed, with an error in a change of substrate of 0.63 eV, against a bar of 0.40 and 1.31 for predicting no change", "least_change_taken_as_resolved": "0.65 eV"}, "hole barrier": {"bar": "missed, with an error in a change of substrate of 0.80 eV, against a bar of 0.40 and 1.71 for predicting no change", "least_change_taken_as_resolved": "0.8 eV"}}, "failed": {"a barrier's change between two metals on one substrate": "an error of 0.44 eV, against a bar of 0.40 and 0.38 for predicting no change", "work of separation": "an error in a change of 1.04 J/m², against a bar of 0.45 and 0.54 for predicting no change"}}, "known_limit": "Against measurements of liquid metals on crystals with a gap, this method's works of separation did worse than predicting no change. They are those of ideal, clean faces, and can be many times the measured ones, above all on diamond, SiC and nitrides. Our DFT code often warns that a k-mesh, which is shifted off Γ, lacks the crystal's symmetry. For 107 bulk crystals with that warning, the HSE06 gaps were within 0.1 eV of VASP's. Its effect on the slabs is untested.", "warnings": ["Nothing tests how far the two crystals would react in time, or whether this interface could be grown. Other faces, endings or oxygen contents can give very different values."], "caution": "Some of these results are doubtful; see the notes after them.", "substrate": {"formula": "BP", "space_group": "F-43m", "lattice_lengths_A": [4.527, 4.527, 4.527], "face": "(110)", "cells_in_the_ending": 1, "outer_planes_before_relaxing": "BP, BP at 1.6 Å", "on_the_relaxed_bare_face": "each element's outermost atom lies at a depth of 0.0 Å for P and 0.5 Å for B", "hse06_gap_eV": 1.95, "r2scan_rvv10_gap_without_spin_orbit_coupling_eV": 1.38, "spin_orbit_coupling_included": false, "bare_ionisation_energy_eV": 6.09, "bare_electron_affinity_eV": 4.14}, "film": {"formula": "TiSi2", "space_group": "Cmcm", "lattice_lengths_A": [3.522, 13.501, 3.563], "face": "(010)", "cells_in_the_ending": 1, "outer_planes_before_relaxing": "Ti, Si at 0.6 Å, Si at 2.2 Å, Ti at 2.8 Å", "on_the_relaxed_bare_face": "each element's outermost atom lies at a depth of 0.0 Å for Si and 0.6 Å for Ti", "note": "The lattice lengths are the unstrained crystal's, and the bare levels the strained film's.", "bare_work_function_eV": 4.07}, "fit": "6 cells of TiSi₂(010) on 5 of BP(110), with [201] along [1-11], in 72.5 Å² and 212 atoms; the film is strained by +0.7% and −4.5% in the plane and +1.4% along its normal", "values": {"electron_barrier_eV": 1.34, "hole_barrier_eV": 0.61, "work_of_separation_J_per_m2": 2.42, "shortest_distance_across_A": 2.14, "interface_dipole_eV": -1.41}, "standard_errors": {}, "definitions": {"electron_barrier_eV": "The substrate's conduction edge less the Fermi level.", "hole_barrier_eV": "The Fermi level less the substrate's valence edge.", "work_of_separation_J_per_m2": "The energy to part the interface into two relaxed slabs, with the film still strained.", "shortest_distance_across_A": "The shortest distance between an atom of the substrate and one of the film.", "interface_dipole_eV": "How far joining raises the film's levels against the substrate's, from where a common vacuum level puts them."}, "search": ["the learned potential PET-MAD, with D3's dispersion, relaxed 30 placings of 3 pairs of endings, and has a work of separation of 2.68 J/m² for this one", "BP ends, before relaxing and in one cell of its face, in BP, BP at 1.6 Å", "TiSi₂ ends, before relaxing and in one cell of its face, in Ti, Si at 0.6 Å, Si at 2.2 Å, Ti at 2.8 Å"], "other_endings": ["in the same DFT with TiSi₂ ending in Si, Ti at 0.6 Å, Si₂ at 2.6 Å, which ranks 0.52 J/m² behind: electron barrier 1.27 eV, hole barrier 0.69 eV, dipole −1.15 eV and work of separation 1.78 J/m², with a bare work function of 4.25 eV for TiSi₂ and Si–B nearest across (its joined cell's furthest atom, of Si, moved 0.33 Å; less sure, for states deep in a bare slab's gap)", "in the same DFT with TiSi₂ ending in Si₂, Ti at 2.0 Å, Si at 2.6 Å, which ranks 0.67 J/m² behind: electron barrier 1.02 eV, hole barrier 0.93 eV, dipole +0.10 eV and work of separation 1.86 J/m², with a bare work function of 5.26 eV for TiSi₂ and Si–B nearest across (its joined cell's furthest atom, of Si, moved 0.68 Å; less sure, for states deep in a bare slab's gap)"], "bonding": "shortest distance across 2.14 Å (Ti–B, the film's atom first); contacts within 1.17 times their covalent radii and 0.7 Å of both atoms' shortest: Ti–B 9.7 per nm² at 2.14–2.82 Å, Ti–P 12.4 per nm² at 2.29–2.94 Å", "structure": {"cell_A": [[-6.402, 4.527, 0.0], [-3.201, -9.054, 0.0], [0.0, 0.0, 48.0]], "symbols": "B P B P B P B P B P B P B P B P B P B P B P B P B P B P B P B P B P B P B P B P B P B P B P B P B P B P B P B P B P B P B P B P B P B P B P B P B P B P B P B P B P B P B P B P B P B P B P B P B P B P B P B P B P B P B P B P B P B P B P B P B P B P B P B P B P B P B P B P B P B P Si Si Ti Si Si Ti Si Si Ti Si Si Ti Si Si Ti Si Si Ti Si Si Ti Si Si Ti Si Si Ti Si Si Ti Si Si Ti Si Si Ti Si Si Ti Si Si Ti Si Si Ti Si Si Ti Si Si Ti Si Si Ti Si Si Ti Si Si Ti Si Si Ti Si Si Ti Si Si Ti Si Si Ti", "substrate_atoms": 140, "positions_from_the_learned_potential_A": [[-4.8, -2.5, 7.21], [-6.4, -3.44, 6.74], [-6.4, -4.52, 8.46], [-4.8, -1.1, 8.48], [-4.8, -2.26, 10.09], [-6.4, -3.4, 10.08], [-6.4, -4.53, 11.68], [-4.8, -1.13, 11.68], [-4.8, -2.26, 13.28], [-6.4, -3.4, 13.28], [-6.4, -4.53, 14.88], [-4.8, -1.13, 14.88], [-4.8, -2.26, 16.48], [-6.4, -3.4, 16.48], [-6.4, -4.53, 18.08], [-4.8, -1.13, 18.08], [-4.8, -2.26, 19.69], [-6.4, -3.4, 19.69], [-6.4, -4.53, 21.29], [-4.8, -1.13, 21.29], [-4.8, -2.27, 22.88], [-6.4, -3.39, 22.89], [-6.4, -4.52, 24.5], [-4.8, -1.13, 24.47], [-4.84, -2.24, 26.06], [-6.41, -3.36, 26.12], [-6.39, -4.46, 27.7], [-4.82, -1.1, 27.71], [-4.8, 2.03, 7.21], [-6.4, 1.09, 6.74], [-6.4, 0.0, 8.46], [-8.0, -5.63, 8.48], [-4.8, 2.26, 10.09], [-6.4, 1.13, 10.08], [-6.4, 0.0, 11.68], [-4.8, 3.4, 11.68], [-4.8, 2.26, 13.28], [-6.4, 1.13, 13.28], [-6.4, 0.0, 14.88], [-8.0, -5.66, 14.88], [-4.8, 2.26, 16.48], [-6.4, 1.13, 16.48], [-6.4, 0.0, 18.08], [-4.8, 3.4, 18.08], [-4.8, 2.26, 19.69], [-6.4, 1.13, 19.69], [-6.4, 0.0, 21.29], [-8.0, -5.66, 21.29], [-4.8, 2.27, 22.88], [-6.4, 1.14, 22.86], [-6.4, -0.0, 24.44], [-7.99, -5.65, 24.48], [-4.76, 2.23, 26.04], [-6.39, 1.15, 26.01], [-6.41, 0.06, 27.52], [-7.88, -5.71, 27.67], [-1.6, -2.5, 7.21], [-3.2, -3.44, 6.74], [-3.2, -4.52, 8.46], [-1.6, -1.1, 8.48], [-1.6, -2.26, 10.09], [-3.2, -3.4, 10.08], [-3.2, -4.53, 11.68], [-1.6, -1.13, 11.68], [-1.6, -2.26, 13.28], [-3.2, -3.4, 13.28], [-3.2, -4.53, 14.88], [-1.6, -1.13, 14.88], [-1.6, -2.26, 16.48], [-3.2, -3.4, 16.48], [-3.2, -4.53, 18.08], [-1.6, -1.13, 18.08], [-1.6, -2.26, 19.69], [-3.2, -3.4, 19.69], [-3.2, -4.53, 21.29], [-1.6, -1.13, 21.29], [-1.6, -2.27, 22.86], [-3.2, -3.4, 22.89], [-3.22, -4.53, 24.49], [-1.6, -1.14, 24.44], [-1.61, -2.31, 25.98], [-3.25, -3.38, 26.1], [-3.29, -4.51, 27.66], [-1.59, -1.18, 27.49], [-4.8, -7.02, 7.21], [-3.2, 1.09, 6.74], [-3.2, 0.0, 8.46], [-4.8, -5.63, 8.48], [-4.8, -6.79, 10.09], [-3.2, 1.13, 10.08], [-3.2, 0.0, 11.68], [-4.8, -5.66, 11.68], [-4.8, -6.79, 13.28], [-3.2, 1.13, 13.28], [-3.2, 0.0, 14.88], [-4.8, -5.66, 14.88], [-4.8, -6.79, 16.48], [-3.2, 1.13, 16.48], [-3.2, 0.0, 18.08], [-4.8, -5.66, 18.08], [-4.8, -6.79, 19.69], [-3.2, 1.13, 19.69], [-3.2, 0.0, 21.29], [-4.8, -5.66, 21.29], [-4.8, -6.79, 22.88], [-3.2, 1.13, 22.89], [-3.2, -0.01, 24.48], [-4.8, -5.67, 24.49], [-4.79, -6.83, 26.08], [-3.18, 1.1, 26.11], [-3.16, -0.02, 27.73], [-4.86, -5.68, 27.66], [-8.0, -2.5, 7.21], [-3.2, -7.97, 6.74], [-3.2, -9.05, 8.46], [-8.0, -1.1, 8.48], [-8.0, -2.26, 10.09], [-3.2, -7.93, 10.08], [0.0, 0.0, 11.68], [-8.0, -1.13, 11.68], [-8.0, -2.26, 13.28], [-3.2, -7.92, 13.28], [0.0, 0.0, 14.88], [-8.0, -1.13, 14.88], [-8.0, -2.26, 16.48], [-3.2, -7.92, 16.48], [0.0, 0.0, 18.08], [-8.0, -1.13, 18.08], [-8.0, -2.26, 19.69], [-3.2, -7.92, 19.69], [0.0, 0.0, 21.29], [-8.0, -1.13, 21.29], [-8.0, -2.26, 22.89], [-3.2, -7.92, 22.9], [-6.4, 4.52, 24.52], [-8.01, -1.13, 24.5], [-8.01, -2.26, 26.12], [-3.19, -7.94, 26.19], [-6.37, 4.39, 27.76], [-8.03, -1.01, 27.69], [-8.02, -0.53, 41.26], [-8.81, -2.79, 41.24], [-7.21, -2.04, 39.21], [-3.21, -5.81, 38.65], [-6.41, -3.54, 37.05], [-8.81, -2.79, 36.4], [-7.21, -2.04, 34.44], [-3.21, -5.8, 34.41], [-8.01, -0.55, 32.44], [-8.84, -2.79, 31.79], [-7.22, -2.12, 30.23], [-8.0, -4.36, 29.69], [-3.22, -2.03, 41.26], [-4.01, -4.3, 41.24], [-2.41, -3.55, 39.21], [-4.81, -2.79, 38.65], [-8.01, -0.52, 37.05], [-4.01, -4.3, 36.4], [-2.41, -3.54, 34.44], [-4.81, -2.78, 34.4], [-3.2, -2.0, 32.45], [-3.97, -4.25, 31.75], [-2.4, -3.47, 30.06], [-3.2, -5.72, 29.64], [-6.42, -3.54, 41.26], [-7.21, -5.81, 41.24], [-5.61, -5.05, 39.21], [-8.01, -4.3, 38.65], [-4.81, -6.56, 37.05], [-7.21, -5.8, 36.4], [-5.61, -5.04, 34.45], [-8.02, -4.3, 34.4], [-6.41, -3.56, 32.46], [-7.23, -5.84, 31.79], [-5.62, -5.05, 30.29], [-3.2, 1.77, 29.53], [-6.42, 4.0, 41.26], [-7.21, 1.74, 41.24], [-5.61, 2.49, 39.21], [-1.61, -1.28, 38.65], [-4.81, 0.99, 37.05], [-7.21, 1.74, 36.4], [-5.62, 2.49, 34.44], [-1.61, -1.27, 34.41], [-6.43, 4.01, 32.44], [-7.23, 1.72, 31.81], [-5.63, 2.41, 30.22], [-6.43, 0.11, 29.68], [-4.82, -6.56, 41.26], [-2.41, 0.23, 41.24], [-4.01, -8.07, 39.21], [-3.21, 1.74, 38.65], [-6.41, 4.0, 37.05], [-2.41, 0.23, 36.4], [-4.02, -8.06, 34.44], [-3.21, 1.75, 34.41], [-4.81, -6.52, 32.46], [-2.41, 0.31, 31.75], [-3.95, -8.01, 30.04], [-1.58, -1.19, 29.77], [-4.82, 0.98, 41.26], [-5.61, -1.28, 41.24], [-4.01, -0.53, 39.21], [-6.41, 0.23, 38.65], [-3.21, -2.03, 37.05], [-5.61, -1.28, 36.4], [-4.01, -0.52, 34.45], [-6.42, 0.22, 34.41], [-4.82, 0.97, 32.46], [-5.59, -1.31, 31.79], [-4.0, -0.51, 30.19], [-4.84, -2.82, 29.58]], "relaxed_positions_A": [[-4.8, -2.5, 7.21], [-6.4, -3.44, 6.74], [-6.4, -4.52, 8.46], [-4.8, -1.1, 8.48], [-4.8, -2.26, 10.09], [-6.4, -3.4, 10.08], [-6.4, -4.53, 11.68], [-4.8, -1.13, 11.68], [-4.8, -2.26, 13.28], [-6.4, -3.4, 13.28], [-6.4, -4.53, 14.88], [-4.8, -1.13, 14.88], [-4.8, -2.26, 16.48], [-6.4, -3.4, 16.48], [-6.4, -4.53, 18.08], [-4.8, -1.13, 18.08], [-4.8, -2.26, 19.69], [-6.4, -3.4, 19.69], [-6.4, -4.53, 21.29], [-4.8, -1.13, 21.29], [-4.8, -2.27, 22.88], [-6.4, -3.4, 22.9], [-6.4, -4.51, 24.51], [-4.8, -1.12, 24.46], [-4.83, -2.23, 26.06], [-6.4, -3.36, 26.13], [-6.38, -4.48, 27.69], [-4.8, -1.1, 27.71], [-4.8, 2.03, 7.21], [-6.4, 1.09, 6.74], [-6.4, 0.0, 8.46], [-8.0, -5.63, 8.48], [-4.8, 2.26, 10.09], [-6.4, 1.13, 10.08], [-6.4, 0.0, 11.68], [-4.8, 3.4, 11.68], [-4.8, 2.26, 13.28], [-6.4, 1.13, 13.28], [-6.4, 0.0, 14.88], [-8.0, -5.66, 14.88], [-4.8, 2.26, 16.48], [-6.4, 1.13, 16.48], [-6.4, 0.0, 18.08], [-4.8, 3.4, 18.08], [-4.8, 2.26, 19.69], [-6.4, 1.13, 19.69], [-6.4, 0.0, 21.29], [-8.0, -5.66, 21.29], [-4.8, 2.27, 22.88], [-6.4, 1.13, 22.87], [-6.4, -0.01, 24.44], [-7.99, -5.65, 24.49], [-4.76, 2.22, 26.03], [-6.39, 1.14, 26.01], [-6.4, 0.06, 27.53], [-7.86, -5.74, 27.67], [-1.6, -2.5, 7.21], [-3.2, -3.44, 6.74], [-3.2, -4.52, 8.46], [-1.6, -1.1, 8.48], [-1.6, -2.26, 10.09], [-3.2, -3.4, 10.08], [-3.2, -4.53, 11.68], [-1.6, -1.13, 11.68], [-1.6, -2.26, 13.28], [-3.2, -3.4, 13.28], [-3.2, -4.53, 14.88], [-1.6, -1.13, 14.88], [-1.6, -2.26, 16.48], [-3.2, -3.4, 16.48], [-3.2, -4.53, 18.08], [-1.6, -1.13, 18.08], [-1.6, -2.26, 19.69], [-3.2, -3.4, 19.69], [-3.2, -4.53, 21.29], [-1.6, -1.13, 21.29], [-1.6, -2.27, 22.86], [-3.2, -3.4, 22.89], [-3.22, -4.53, 24.51], [-1.6, -1.14, 24.45], [-1.62, -2.33, 25.98], [-3.26, -3.39, 26.12], [-3.31, -4.5, 27.7], [-1.59, -1.19, 27.49], [-4.8, -7.02, 7.21], [-3.2, 1.09, 6.74], [-3.2, 0.0, 8.46], [-4.8, -5.63, 8.48], [-4.8, -6.79, 10.09], [-3.2, 1.13, 10.08], [-3.2, 0.0, 11.68], [-4.8, -5.66, 11.68], [-4.8, -6.79, 13.28], [-3.2, 1.13, 13.28], [-3.2, 0.0, 14.88], [-4.8, -5.66, 14.88], [-4.8, -6.79, 16.48], [-3.2, 1.13, 16.48], [-3.2, 0.0, 18.08], [-4.8, -5.66, 18.08], [-4.8, -6.79, 19.69], [-3.2, 1.13, 19.69], [-3.2, 0.0, 21.29], [-4.8, -5.66, 21.29], [-4.8, -6.79, 22.89], [-3.2, 1.13, 22.89], [-3.2, -0.01, 24.48], [-4.8, -5.68, 24.51], [-4.79, -6.83, 26.1], [-3.17, 1.09, 26.11], [-3.16, -0.02, 27.73], [-4.87, -5.7, 27.68], [-8.0, -2.5, 7.21], [-3.2, -7.97, 6.74], [-3.2, -9.05, 8.46], [-8.0, -1.1, 8.48], [-8.0, -2.26, 10.09], [-3.2, -7.93, 10.08], [0.0, 0.0, 11.68], [-8.0, -1.13, 11.68], [-8.0, -2.26, 13.28], [-3.2, -7.92, 13.28], [0.0, 0.0, 14.88], [-8.0, -1.13, 14.88], [-8.0, -2.26, 16.48], [-3.2, -7.92, 16.48], [0.0, 0.0, 18.08], [-8.0, -1.13, 18.08], [-8.0, -2.26, 19.69], [-3.2, -7.92, 19.69], [0.0, 0.0, 21.29], [-8.0, -1.13, 21.29], [-8.01, -2.26, 22.9], [-3.2, -7.92, 22.91], [-6.4, 4.52, 24.53], [-8.01, -1.13, 24.51], [-8.01, -2.25, 26.15], [-3.18, -7.95, 26.2], [-6.36, 4.37, 27.75], [-8.04, -1.01, 27.71], [-8.02, -0.52, 41.34], [-8.81, -2.78, 41.31], [-7.21, -2.03, 39.28], [-3.21, -5.8, 38.73], [-6.41, -3.53, 37.13], [-8.81, -2.78, 36.48], [-7.21, -2.03, 34.49], [-3.21, -5.79, 34.46], [-8.0, -0.54, 32.49], [-8.83, -2.79, 31.81], [-7.2, -2.12, 30.26], [-8.05, -4.36, 29.67], [-3.22, -2.03, 41.34], [-4.01, -4.29, 41.31], [-2.41, -3.54, 39.28], [-4.81, -2.78, 38.73], [-8.01, -0.52, 37.13], [-4.01, -4.29, 36.48], [-2.41, -3.53, 34.49], [-4.8, -2.78, 34.46], [-3.19, -2.0, 32.51], [-3.96, -4.25, 31.77], [-2.39, -3.45, 30.11], [-3.18, -5.71, 29.68], [-6.42, -3.54, 41.34], [-7.21, -5.8, 41.31], [-5.61, -5.05, 39.28], [-8.01, -4.29, 38.73], [-4.81, -6.55, 37.13], [-7.21, -5.8, 36.48], [-5.61, -5.04, 34.49], [-8.02, -4.3, 34.46], [-6.41, -3.56, 32.48], [-7.23, -5.83, 31.8], [-5.63, -5.02, 30.28], [-3.25, 1.77, 29.58], [-6.42, 4.01, 41.34], [-7.21, 1.74, 41.31], [-5.61, 2.5, 39.28], [-1.61, -1.28, 38.73], [-4.81, 0.99, 37.13], [-7.21, 1.75, 36.48], [-5.62, 2.49, 34.49], [-1.61, -1.27, 34.47], [-6.42, 4.01, 32.48], [-7.24, 1.73, 31.86], [-5.65, 2.42, 30.26], [-6.4, 0.1, 29.67], [-4.82, -6.56, 41.34], [-2.41, 0.23, 41.31], [-4.01, -8.07, 39.28], [-3.21, 1.74, 38.73], [-6.41, 4.01, 37.13], [-2.41, 0.24, 36.48], [-4.02, -8.05, 34.49], [-3.21, 1.75, 34.46], [-4.8, -6.52, 32.49], [-2.42, 0.3, 31.82], [-4.0, -7.99, 30.13], [-1.6, -1.17, 29.78], [-4.82, 0.99, 41.34], [-5.61, -1.28, 41.31], [-4.01, -0.52, 39.28], [-6.41, 0.23, 38.73], [-3.21, -2.03, 37.13], [-5.61, -1.27, 36.48], [-4.01, -0.51, 34.51], [-6.42, 0.23, 34.47], [-4.82, 0.98, 32.51], [-5.59, -1.3, 31.83], [-3.99, -0.51, 30.26], [-4.8, -2.8, 29.64]], "largest_force_eV_per_A": 0.03}, "notes_on_the_results": {"warnings": ["Alone, the slab of BP has states deep in its gap, as a face that isn't fully reconstructed does. Its bare levels, the dipole and the work may therefore be far from a real surface's, and so may the line-up where the crystals hardly bond."]}, "run_times": ["structure search with the learned potential PET-MAD and D3 (212 atoms): 817 s on 16 vCPUs (AMD EPYC).", "r²SCAN+rVV10 potentials and edges of a bulk crystal in our DFT code (2 atoms): 6 s on 16 vCPUs (Intel Xeon).", "HSE06 band edges of a bulk crystal in our DFT code (2 atoms): 7 s on 16 vCPUs (Intel Xeon).", "r²SCAN+rVV10 relaxation of a slab in our DFT code, 7 runs (72 to 212 atoms): 43 to 577 s each on 16 vCPUs (AMD EPYC, Intel Xeon).", "r²SCAN+rVV10 single point of a slab in our DFT code, 7 runs (72 to 212 atoms): 40 to 1,218 s each on 16 vCPUs (AMD EPYC, Intel Xeon)."]}